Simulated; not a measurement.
{"material": "P4₂/mnm MoO₂(100) on Pnma YScO₃(110)", "family": "metals on semiconductors and insulators", "design": {"substrate": "YScO3", "film": "MoO2 P4_2/mnm", "fit": 1}, "method": "One abrupt interface between two stoichiometric slabs in vacuum, at 0 K, with the film strained to the substrate. Indices are on the axes of each space group's standard setting. Each crystal was relaxed beforehand in r²SCAN+rVV10 in VASP. The learned potential PET-MAD ranked its faces and endings, and with D3 chose the arrangement, and but for magnetic metals and some other magnets set the film's thinning and inner displacements and each slab's far face, which DFT holds as they are. r²SCAN+rVV10 in our DFT code (PAW, 480 eV, dipole correction) relaxed up to 6 Å on each side of the interface, and the same atoms of each slab alone, for up to three pairs of endings. The values are those of the pair with the highest work of separation less the cost of its two cuts, which is the potential's less what the bare slabs gain in DFT. Band edges are those of the unstrained bulk crystals in HSE06, plus any spin–orbit shift from r²SCAN in VASP, lined up by the atoms' potentials in each slab's middle, and followed to the interface along any field there.", "check_against_measurements": {"summary": "The barriers were compared with published measurements on 249 pairs, whatever face was measured and with a pair's two barriers related by its measured gap, and were 0.45 eV off for electrons and 0.53 for holes (root mean square), with the largest misses on wide gaps. Their differences between two substrates under one metal beat predicting none, though for electrons only narrowly without the gaps of over 5 eV, but those between two metals on one substrate didn't: they were 0.44 eV off against 0.38, though 70% of those measured at 0.2 eV or more had the right sign. The works were compared with those of 62 pairs, mostly from liquid drops on ceramics or glass and then raised by 28% (the median by which the solid metals' calculated surface energies exceed their liquids' measured surface tensions), and were 0.76 J/m² too high on average, most of all on nitrides, SiC and diamond, and their differences were worse than predicting none (1.04 against 0.54 J/m²). The dipole is unchecked. Where two metals' barriers were calculated to differ by 0.65 eV or more, the measured difference was typically a third of that, so a ranking of metals is the calculation's, and may not hold in real contacts. The 25 electron barriers that were calculated at 0.6 eV or less, with 1.5 eV or more for holes, were 0.5 eV too low on average. About a fifth of the library was added after this comparison: most of its magnets, ordered alloys and semimetals, every crystal of over 24 atoms, and those with Pr, Nd or a noble gas. Eleven electron barriers with those metals, seven of them Cr's, were then 0.77 eV off, or 0.43 without Cr on BN, which was 2.2 eV too low. Three more were stopped unfinished.", "properties": {"electron barrier": {"bar": "missed, with an error in a change of substrate of 0.63 eV, against a bar of 0.40 and 1.31 for predicting no change", "least_change_taken_as_resolved": "0.65 eV"}, "hole barrier": {"bar": "missed, with an error in a change of substrate of 0.80 eV, against a bar of 0.40 and 1.71 for predicting no change", "least_change_taken_as_resolved": "0.8 eV"}}, "failed": {"a barrier's change between two metals on one substrate": "an error of 0.44 eV, against a bar of 0.40 and 0.38 for predicting no change", "work of separation": "an error in a change of 1.04 J/m², against a bar of 0.45 and 0.54 for predicting no change"}}, "known_limit": "Against measurements of liquid metals on crystals with a gap, this method's works of separation did worse than predicting no change. They are those of ideal, clean faces, and can be many times the measured ones, above all on diamond, SiC and nitrides.", "warnings": ["MoO₂ is taken to have no magnetic order, and so has no spin here, whether or not r²SCAN would give it a moment.", "Nothing tests how far the two crystals would react in time, or whether this interface could be grown. Other faces, endings or oxygen contents can give very different values."], "caution": "Some of these results are doubtful; see the notes after them.", "substrate": {"formula": "YScO3", "space_group": "Pnma", "lattice_lengths_A": [5.715, 7.888, 5.417], "face": "(110)", "cells_in_the_ending": 1, "outer_planes_before_relaxing": "O₂, YO at 0.7 Å, Sc₂ at 1.4 Å, YO at 2.1 Å (the cut goes through a plane of YO₃, and leaves it partly filled, with O₂)", "on_the_relaxed_bare_face": "each element's outermost atom lies at a depth of 0.0 Å for O, 0.5 Å for Y and 1.2 Å for Sc", "hse06_gap_eV": 6.3, "r2scan_rvv10_gap_without_spin_orbit_coupling_eV": 5.03, "spin_orbit_coupling_included": true, "bare_ionisation_energy_eV": 7.58, "bare_electron_affinity_eV": 1.27}, "film": {"formula": "MoO2", "space_group": "P4_2/mnm", "lattice_lengths_A": [4.912, 4.912, 2.706], "face": "(100)", "cells_in_the_ending": 1, "outer_planes_before_relaxing": "O, Mo at 1.1 Å, O at 2.1 Å, O at 2.5 Å", "on_the_relaxed_bare_face": "each element's outermost atom lies at a depth of 0.0 Å for O and 1.3 Å for Mo", "note": "The lattice lengths are the unstrained crystal's, and the bare levels the strained film's.", "bare_work_function_eV": 6.29}, "fit": "4 cells of MoO₂(100) on 1 of YScO₃(110), with [001] along [001], in 52.8 Å² and 140 atoms; the film is strained by +0.1% and −0.9% in the plane and +0.1% along its normal", "values": {"electron_barrier_eV": 3.22, "hole_barrier_eV": 3.08, "work_of_separation_J_per_m2": 1.94, "shortest_distance_across_A": 1.94, "interface_dipole_eV": 1.8}, "standard_errors": {}, "definitions": {"electron_barrier_eV": "The substrate's conduction edge less the Fermi level.", "hole_barrier_eV": "The Fermi level less the substrate's valence edge.", "work_of_separation_J_per_m2": "The energy to part the interface into two relaxed slabs, with the film still strained.", "shortest_distance_across_A": "The shortest distance between an atom of the substrate and one of the film.", "interface_dipole_eV": "How far joining raises the film's levels against the substrate's, from where a common vacuum level puts them."}, "search": ["the learned potential PET-MAD, with D3's dispersion, relaxed 32 placings of 2 pairs of endings, and has a work of separation of 1.81 J/m² for this one", "YScO₃ ends, before relaxing and in one cell of its face, in O₂, YO at 0.7 Å, Sc₂ at 1.4 Å, YO at 2.1 Å (the cut goes through a plane of YO₃, and leaves it partly filled, with O₂)", "MoO₂ ends, before relaxing and in one cell of its face, in O, Mo at 1.1 Å, O at 2.1 Å, O at 2.5 Å"], "other_endings": ["in the same DFT with YScO₃ ending in Y, O₂ at 0.5 Å, O at 0.9 Å, Sc₂ at 1.5 Å (the cut goes through a plane of YO₃, and leaves it partly filled, with O₂), which ranks 0.41 J/m² behind: electron barrier 3.60 eV, hole barrier 2.70 eV, dipole +3.13 eV and work of separation 1.43 J/m², with a bare ionisation energy of 5.86 eV for YScO₃ and Mo–O nearest across (its joined cell's furthest atom, of O, moved 1.46 Å; less sure, for a rearranged joined cell)"], "bonding": "shortest distance across 1.94 Å (Mo–O, the film's atom first); contacts within 1.17 times their covalent radii and 0.7 Å of both atoms' shortest: Mo–O 5.7 per nm² at 1.94–2.00 Å, O–Y 5.7 per nm² at 2.11–2.46 Å, O–Sc 5.7 per nm² at 2.25–2.51 Å", "structure": {"cell_A": [[5.417, 0.0, 0.0], [0.0, 9.741, 0.0], [0.0, 0.0, 44.8]], "symbols": "O O Y O Sc Sc O Y O O O O Y O Sc Sc O Y O O O O Y O Sc Sc O Y O O O O Y O Sc Sc O Y O O O O Y O Sc Sc O Y O O O O Y O Sc Sc O Y O O O O Y O Sc Sc O Y O O O O Y O Sc Sc O Y O O O Mo O O Mo O O Mo O O Mo O O Mo O O Mo O O Mo O O Mo O O Mo O O Mo O O Mo O O Mo O O Mo O O Mo O O Mo O O Mo O O Mo O O Mo O O Mo O O Mo O", "substrate_atoms": 80, "positions_from_the_learned_potential_A": [[0.7, 5.64, 6.8], [3.44, 7.28, 7.34], [2.66, 5.24, 7.37], [3.9, 3.23, 7.51], [2.57, 2.07, 8.33], [5.25, 6.8, 8.05], [1.34, 0.5, 8.55], [2.68, 8.5, 9.04], [1.79, 3.79, 9.02], [4.27, 5.47, 9.29], [1.55, 6.61, 9.39], [4.78, 8.32, 9.55], [5.09, 3.46, 9.45], [3.81, 1.44, 9.76], [0.12, 0.33, 10.31], [2.6, 5.18, 10.49], [1.7, 8.98, 11.05], [0.08, 7.03, 11.28], [0.75, 2.13, 11.2], [3.72, 3.71, 11.49], [1.01, 5.01, 11.72], [3.38, 6.6, 11.83], [2.85, 1.66, 11.86], [4.4, 9.49, 12.11], [2.71, 8.38, 12.72], [0.0, 3.51, 12.72], [1.03, 7.31, 13.3], [2.61, 5.32, 13.58], [2.01, 0.43, 13.62], [4.39, 2.05, 13.83], [1.68, 3.3, 13.93], [4.71, 4.92, 14.14], [5.31, 0.02, 14.17], [3.73, 7.78, 14.46], [0.0, 6.71, 15.04], [2.71, 1.84, 15.04], [1.68, 5.63, 15.62], [0.1, 3.65, 15.9], [0.7, 8.49, 15.93], [3.73, 0.37, 16.15], [1.03, 1.62, 16.24], [3.41, 3.24, 16.46], [2.81, 8.09, 16.49], [4.39, 6.11, 16.77], [2.71, 5.03, 17.35], [0.0, 0.16, 17.35], [1.03, 3.95, 17.93], [2.61, 1.97, 18.21], [2.01, 6.82, 18.24], [4.39, 8.44, 18.46], [1.68, 9.68, 18.55], [4.71, 1.56, 18.77], [5.31, 6.41, 18.8], [3.73, 4.43, 19.08], [0.0, 3.35, 19.66], [2.71, 8.22, 19.66], [1.66, 2.26, 20.27], [0.09, 0.33, 20.58], [0.71, 5.17, 20.55], [3.74, 6.75, 20.7], [1.04, 8.06, 20.91], [3.38, 9.63, 21.07], [2.83, 4.71, 21.04], [4.38, 2.8, 21.4], [2.74, 1.68, 22.01], [5.39, 6.64, 21.9], [1.09, 0.6, 22.74], [2.57, 8.46, 22.93], [1.95, 3.47, 22.85], [4.31, 5.14, 22.99], [1.53, 6.4, 23.31], [4.65, 7.98, 23.33], [5.25, 2.94, 23.55], [3.95, 1.07, 23.52], [5.36, 9.71, 24.39], [2.54, 4.86, 24.15], [1.9, 8.99, 25.06], [5.14, 6.02, 24.87], [1.12, 4.32, 25.38], [4.02, 4.06, 25.28], [2.71, 8.05, 38.0], [1.36, 7.91, 36.65], [2.71, 1.91, 35.76], [1.36, 9.28, 35.4], [2.71, 0.57, 34.22], [1.36, 1.64, 33.19], [2.72, 8.93, 32.91], [1.36, 7.9, 31.79], [2.71, 1.99, 30.76], [1.38, 9.28, 30.48], [2.61, 0.67, 29.44], [1.37, 1.72, 28.26], [2.83, 9.04, 27.99], [1.68, 8.12, 26.73], [2.68, 1.77, 25.87], [2.71, 3.18, 38.0], [1.36, 3.04, 36.65], [2.71, 6.78, 35.76], [1.36, 4.41, 35.4], [2.71, 5.44, 34.22], [1.36, 6.51, 33.19], [2.72, 4.06, 32.91], [1.36, 3.03, 31.79], [2.69, 6.84, 30.71], [1.35, 4.34, 30.4], [2.56, 5.43, 29.31], [1.35, 6.54, 28.1], [2.69, 4.07, 27.87], [1.47, 2.91, 26.76], [3.06, 6.7, 25.84], [0.0, 8.05, 38.0], [4.07, 7.91, 36.65], [0.0, 1.91, 35.76], [4.07, 9.28, 35.4], [0.01, 0.57, 34.22], [4.07, 1.64, 33.19], [0.01, 8.93, 32.91], [4.07, 7.9, 31.79], [0.02, 1.97, 30.74], [4.09, 9.34, 30.37], [0.15, 0.62, 29.37], [4.08, 1.62, 28.35], [0.19, 8.99, 27.88], [4.05, 7.82, 27.21], [0.02, 1.84, 25.71], [0.0, 3.18, 38.0], [4.07, 3.04, 36.65], [0.0, 6.78, 35.76], [4.07, 4.41, 35.4], [0.01, 5.44, 34.22], [4.07, 6.51, 33.19], [0.01, 4.06, 32.91], [4.07, 3.03, 31.79], [0.03, 6.83, 30.7], [4.07, 4.43, 30.32], [0.14, 5.38, 29.26], [4.06, 6.43, 28.39], [5.39, 4.01, 27.81], [3.9, 2.87, 26.84], [5.27, 7.96, 25.76]], "relaxed_positions_A": [[0.7, 5.64, 6.8], [3.44, 7.28, 7.34], [2.66, 5.24, 7.37], [3.9, 3.23, 7.51], [2.57, 2.07, 8.33], [5.25, 6.8, 8.05], [1.34, 0.5, 8.55], [2.68, 8.5, 9.04], [1.79, 3.79, 9.02], [4.27, 5.47, 9.29], [1.55, 6.61, 9.39], [4.78, 8.32, 9.55], [5.09, 3.46, 9.45], [3.81, 1.44, 9.76], [0.12, 0.33, 10.31], [2.6, 5.18, 10.49], [1.7, 8.98, 11.05], [0.08, 7.03, 11.28], [0.75, 2.13, 11.2], [3.72, 3.71, 11.49], [1.01, 5.01, 11.72], [3.38, 6.6, 11.83], [2.85, 1.66, 11.86], [4.4, 9.49, 12.11], [2.71, 8.38, 12.72], [0.0, 3.51, 12.72], [1.03, 7.31, 13.3], [2.61, 5.32, 13.58], [2.01, 0.43, 13.62], [4.39, 2.05, 13.83], [1.68, 3.3, 13.93], [4.71, 4.92, 14.14], [5.31, 0.02, 14.17], [3.73, 7.78, 14.46], [0.0, 6.71, 15.04], [2.71, 1.84, 15.04], [1.68, 5.63, 15.62], [0.1, 3.65, 15.9], [0.7, 8.49, 15.93], [3.73, 0.37, 16.15], [1.03, 1.62, 16.24], [3.41, 3.24, 16.46], [2.81, 8.09, 16.49], [4.39, 6.11, 16.77], [2.71, 5.03, 17.35], [0.0, 0.16, 17.35], [1.03, 3.95, 17.93], [2.61, 1.97, 18.21], [2.01, 6.82, 18.24], [4.39, 8.44, 18.46], [1.68, 9.68, 18.55], [4.71, 1.56, 18.77], [5.31, 6.41, 18.8], [3.73, 4.43, 19.08], [0.0, 3.35, 19.66], [2.71, 8.22, 19.66], [1.67, 2.27, 20.26], [0.09, 0.34, 20.6], [0.71, 5.17, 20.55], [3.74, 6.74, 20.7], [1.03, 8.07, 20.89], [3.38, 9.63, 21.07], [2.82, 4.71, 21.06], [4.4, 2.78, 21.4], [2.74, 1.68, 22.02], [5.39, 6.64, 21.89], [1.09, 0.61, 22.74], [2.58, 8.46, 22.95], [1.96, 3.46, 22.85], [4.31, 5.13, 22.98], [1.54, 6.38, 23.28], [4.67, 7.96, 23.34], [5.27, 2.92, 23.56], [3.96, 1.04, 23.51], [5.38, 9.68, 24.4], [2.56, 4.86, 24.16], [1.9, 8.98, 25.04], [5.17, 6.0, 24.85], [1.12, 4.28, 25.34], [4.04, 4.07, 25.29], [2.69, 8.03, 37.99], [1.34, 7.9, 36.65], [2.69, 1.89, 35.76], [1.34, 9.27, 35.4], [2.69, 0.55, 34.22], [1.34, 1.62, 33.19], [2.69, 8.91, 32.9], [1.34, 7.88, 31.79], [2.69, 1.96, 30.77], [1.35, 9.26, 30.48], [2.59, 0.65, 29.41], [1.36, 1.72, 28.27], [2.8, 9.03, 28.0], [1.71, 8.07, 26.73], [2.69, 1.73, 25.88], [2.69, 3.16, 37.99], [1.34, 3.03, 36.65], [2.69, 6.76, 35.76], [1.34, 4.39, 35.4], [2.69, 5.42, 34.22], [1.34, 6.49, 33.19], [2.69, 4.04, 32.9], [1.34, 3.01, 31.79], [2.67, 6.83, 30.72], [1.32, 4.32, 30.41], [2.53, 5.4, 29.29], [1.33, 6.55, 28.11], [2.68, 4.08, 27.88], [1.47, 2.91, 26.76], [3.01, 6.68, 25.82], [-0.02, 8.03, 37.99], [4.05, 7.9, 36.65], [-0.02, 1.89, 35.76], [4.05, 9.27, 35.4], [-0.01, 0.55, 34.22], [4.05, 1.62, 33.19], [-0.01, 8.91, 32.9], [4.05, 7.88, 31.79], [0.0, 1.95, 30.74], [4.08, 9.32, 30.37], [0.15, 0.6, 29.35], [4.05, 1.61, 28.36], [0.18, 8.99, 27.88], [4.04, 7.83, 27.2], [0.01, 1.82, 25.72], [-0.02, 3.16, 37.99], [4.05, 3.03, 36.65], [-0.02, 6.76, 35.76], [4.05, 4.39, 35.4], [-0.01, 5.42, 34.22], [4.05, 6.49, 33.19], [-0.01, 4.04, 32.9], [4.05, 3.01, 31.79], [0.02, 6.82, 30.7], [4.05, 4.41, 30.33], [0.12, 5.37, 29.25], [4.03, 6.42, 28.38], [5.4, 4.0, 27.81], [3.9, 2.87, 26.84], [5.29, 7.9, 25.77]], "largest_force_eV_per_A": 0.045}, "notes_on_the_results": {"warnings": ["YScO₃'s bare levels, and so the dipole, are those of its partly filled plane, and may be far from a real surface's. So may the line-up, where the crystals hardly bond.", "The joined cell has rearranged, moving an atom of O in YScO₃ by 2.3 Å, and another search could end elsewhere."]}, "run_times": ["structure search with the learned potential PET-MAD and D3 (140 atoms): 377 s on 16 vCPUs (AMD EPYC).", "r²SCAN+rVV10 potentials and edges of a bulk crystal in our DFT code (20 atoms): 13 s on 16 vCPUs (AMD EPYC).", "HSE06 band edges of a bulk crystal in our DFT code (20 atoms): 14 s on 60 vCPUs (AMD EPYC).", "r²SCAN+rVV10 relaxation of a slab in our DFT code, 5 runs (60 to 140 atoms): 55 to 873 s each on 16 vCPUs (AMD EPYC).", "r²SCAN+rVV10 single point of a slab in our DFT code, 5 runs (60 to 140 atoms): 37 to 231 s each on 16 vCPUs (AMD EPYC)."]}